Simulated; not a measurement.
{"reaction": "Ir(acac)(cod) + Al(CH3)3 → Ir(CH3)(cod) + Al(acac)(CH3)2", "what": "Exchange of ligands in the gas: acac on Ir changes places with CH3 on the Al of Al(CH3)3.", "abbreviations": {"acac": "acetylacetonate, C5H7O2", "cod": "1,5-cyclooctadiene, C8H12"}, "about": "One reaction of two uncharged molecules in the gas. The first is a precursor for atomic layer or chemical vapour deposition, a fragment of one or the product of its earlier exchanges, and the other a co-reactant, etchant, by-product or radical that it may meet. Such reactions run where doses overlap, and are only analogues of those on a surface. The reaction was listed by rule, so the same pair may react faster in another way, and its molecules may never have been made. Each is taken as a monomer, though some, such as BH3 and many of Al's, dimerise. Formulas show which atoms are joined, and no multiple bonds.", "method": {"program": "PySCF 2.15.1, in Gaussian basis sets with density fitting. Elements beyond Kr have scalar-relativistic core potentials, and lighter ones no relativity.", "search": "The learned potential OrbMol-v2 searched each molecule's shapes, conformers and spins. It sought the path from random guesses with the bonds half made, and by drawing the free molecules together, and followed each saddle down on both sides. Isomers of one complex are taken to interconvert freely.", "structures": "The lowest few forms of each molecule and the lowest path's saddles were relaxed in ωB97X-D3(BJ), in def2-TZVP with def2-SVP on C and H. So were that path's intermediates, and the reactants' complex and the deepest one where the potential binds them by over 34 kJ/mol, in one whole spin. That functional also gave the harmonic vibrations (by finite differences), the dipoles, the Mayer bond orders and the Hirshfeld charges, whose free atoms are spherical, spin-restricted Hartree–Fock ones.", "energies": "Single points on those structures in def2-TZVPD, with no counterpoise correction. ωB97M-V is the main method, and each molecule has the spin that is lowest in it. Open shells are unrestricted, and so is a singlet saddle, pair's complex or molecule with a partly filled d shell, where ωB97X-D3(BJ) finds that lower. Those states were tested for stability only in that functional, from which the others start. The d⁰ molecules of Cr, Ru and Os were tested too, unless a doubt says otherwise, but are taken as open shells only where all four functionals prefer that by 8 kJ/mol or more, since exact exchange favours it. Other singlet molecules are restricted and untested. r²SCAN has no exact exchange, and usually puts barriers too low. Spin–orbit coupling is left out, but for the levels of free O, OH and halogen atoms, which are from separate first-order PBE0 runs in our DFT code.", "thermal_terms": "Ideal gases at 1 bar, of rigid rotors with unscaled harmonic vibrations, each in one conformer. The entropy of modes under about 100 cm⁻¹ is damped by Grimme's formula. All the methods share these terms.", "rates": "Transition-state theory from the free reactants over each saddle, with Eckart's tunnelling. That is in series with their meeting, as hard spheres 5 Å across, and with the products' parting, by detailed balance with such a meeting (or for a single product, with its falling apart at kT/h). They're forward rates, in the limit of high pressure, with any complex in a steady state. An error of 10 kJ/mol changes one eightfold at 300 °C. The shared entropies' error can be tenfold too, and isn't in the spread."}, "known_errors": ["Against measurements on small molecules, ωB97M-V missed three of our five marks. Its reaction enthalpies are off by 7 kJ/mol on average (8%) in 27 cases with no transition metal, which passed, and by 20 (24%) in 14 with one, which missed. Its 16 rates of abstraction are off threefold on average, which passed. Its 12 other rates are off twentyfold, and their changes between like cases by 106%, which missed. The worst are its only two of transition metals: Ti(NMe2)4 with NH3 is ten million times too slow, for no known reason, and Fe(CO)4 with H2, which changes spin, 20,000 times too fast. Its 20 activation energies are off by 7 kJ/mol (42%), which missed. In that order CCSD(T), which lacks that Ti case, is off by 6%, 16%, elevenfold, eightfold and 21%. Four more cases have no calculated rate. Nearly all the rates are of silanes and germanes, and none is of Mo, W, Ru, Rh or Ir, nor of an exchange between centres, a silylation, an addition to an oxo or a transfer of O.", "In 47 random cases with a rate, most of them small, a separate search from other random starts gave one over ten times higher in 1 (2%), by 300,000 times, and over ten times lower in 2.", "DFT refines only the potential's lowest saddle for a stage, unless that fails. "], "molecules": {"Ir(acac)(cod)": {"spin": "singlet", "reacting_bonds": ["Ir–O 2.06 Å, order 0.44; summed over that group's 2 donor atoms, 0.87"], "charges_e": ["Ir +0.20"], "dipole_D": 1.87, "symmetry_number": 2}, "Al(CH3)3": {"spin": "singlet", "reacting_bonds": ["Al–C 1.96 Å, order 1.05"], "dipole_D": 0.01, "symmetry_number": 6}, "Ir(CH3)(cod)": {"spin": "singlet", "reacting_bonds": ["Ir–C 2.07 Å, order 0.90"], "charges_e": ["Ir +0.25"], "dipole_D": 1.55, "symmetry_number": 1}, "Al(acac)(CH3)2": {"spin": "singlet", "reacting_bonds": ["Al–O 1.85 Å, order 0.67; summed over that group's 2 donor atoms, 1.34"], "charges_e": ["Al +0.50"], "dipole_D": 4.59, "symmetry_number": 2}}, "reaction_enthalpy_at_298_K_kJ_mol": {"ωB97M-V": -38.8, "PW6B95-D3(BJ)": -46.8, "PBE0-D3(BJ)": -43.4, "r²SCAN-D4": -43.3, "range": "8.0 kJ/mol, 19% of their mean size", "signs": "agree"}, "of_which_zero_point_kJ_mol": 0.5, "reaction_entropy_at_298_K_J_mol_K": 12.5, "ωB97M-V_reaction_free_energy_at_1_bar_kJ_mol": {"100 °C": -44.2, "200 °C": -46.6, "300 °C": -49.2, "400 °C": -52.0}, "paths": [{"whole_spin": "singlet", "tries": 336, "path": "The lowest that one search found. A lower one may exist.", "another_search": "Those tries were in two searches, and the other's path is 2.8 powers of ten slower at 300 °C in ωB97M-V.", "stages": [{"saddle_between": "the reactants' complex and an intermediate with both the old and the new bonds, by descents in DFT", "imaginary_mode_cm-1": "56i", "enthalpy_over_the_free_reactants_at_298_K_kJ_mol": {"ωB97M-V": -58.2, "PW6B95-D3(BJ)": -53.0, "PBE0-D3(BJ)": -50.0, "r²SCAN-D4": -50.5, "range": "8.2 kJ/mol, 15% of their mean size", "signs": "agree"}, "of_which_zero_point_kJ_mol": 5.6, "entropy_at_298_K_J_mol_K": -203.7, "parting": ["Ir–O 2.09 Å, order 0.36; summed over that group's 2 donor atoms, 0.57", "Al–C 1.99 Å, order 0.95"], "forming": ["Ir–C 2.93 Å, order 0.16", "Al–O 1.96 Å, order 0.45"], "charge_on_the_first_reactants_atoms_e": 0.31, "structure_Å": "Ir 0.00 0.00 0.00; C 1.44 -3.59 -2.03; H 1.72 -4.58 -1.66; H 2.35 -3.02 -2.29; H 0.84 -3.69 -2.95; C 0.66 -2.80 -1.02; O 0.29 -1.61 -1.44; C 0.37 -3.32 0.22; H 0.68 -4.35 0.41; C -0.43 -2.70 1.23; C -1.00 -3.57 2.32; H -1.89 -4.09 1.92; H -1.30 -2.96 3.18; H -0.28 -4.34 2.63; O -0.72 -1.48 1.29; C -0.29 1.50 1.41; H -1.12 1.23 2.08; C 0.95 0.81 1.63; H 0.95 0.07 2.45; C 2.32 1.37 1.32; H 3.05 0.55 1.45; H 2.60 2.15 2.04; C 2.40 1.89 -0.13; H 2.19 2.97 -0.17; H 3.42 1.77 -0.52; C 1.42 1.14 -1.03; H 1.88 0.50 -1.80; C 0.12 1.63 -1.32; H -0.31 1.34 -2.28; C -0.49 2.87 -0.70; H -1.56 2.87 -0.96; H -0.07 3.78 -1.17; C -0.35 2.91 0.83; H 0.55 3.47 1.12; H -1.20 3.45 1.27; Al -1.28 -1.43 -2.59; C -2.56 -0.57 -1.32; H -3.39 -0.20 -1.94; H -2.26 0.30 -0.70; H -2.98 -1.32 -0.62; C -1.85 -3.28 -2.98; H -1.82 -3.95 -2.11; H -1.30 -3.78 -3.80; H -2.91 -3.25 -3.31; C -0.64 -0.37 -4.14; H -0.70 -0.97 -5.06; H 0.41 -0.05 -4.03; H -1.24 0.54 -4.32"}, {"saddle_between": "an intermediate with both the old and the new bonds and the products' complex, by descents on the potential, whose saddle is like this one", "imaginary_mode_cm-1": "78i", "enthalpy_over_the_free_reactants_at_298_K_kJ_mol": {"ωB97M-V": -92.9, "PW6B95-D3(BJ)": -100.9, "PBE0-D3(BJ)": -91.0, "r²SCAN-D4": -93.2, "range": "9.9 kJ/mol, 10% of their mean size", "signs": "agree"}, "of_which_zero_point_kJ_mol": 9.0, "entropy_at_298_K_J_mol_K": -211.7, "parting": ["Ir–O 2.08 Å, order 0.30", "Al–C 2.55 Å, order 0.25"], "forming": ["Ir–C 2.10 Å, order 0.82", "Al–O 1.88 Å, order 0.60; summed over that group's 2 donor atoms, 0.77"], "other_bonds_between_the_two": ["Ir–Al 2.60 Å, order 0.38"], "charge_on_the_first_reactants_atoms_e": 0.18, "structure_Å": "Ir 0.00 0.00 0.00; C 4.50 -2.67 1.37; H 4.55 -3.31 2.26; H 5.06 -3.12 0.55; H 4.97 -1.69 1.59; C 3.08 -2.43 0.92; O 2.96 -1.68 -0.10; C 2.01 -3.00 1.64; H 2.26 -3.64 2.48; C 0.66 -2.74 1.39; C -0.41 -3.33 2.27; H -1.00 -2.51 2.70; H -1.08 -3.93 1.65; H 0.00 -3.95 3.08; O 0.23 -2.02 0.42; C 1.40 0.55 1.55; H 1.88 -0.37 1.91; C 0.10 0.80 2.02; H -0.33 0.06 2.71; C -0.50 2.20 2.10; H -1.16 2.27 2.98; H 0.30 2.94 2.27; C -1.31 2.55 0.83; H -2.35 2.20 0.96; H -1.37 3.65 0.70; C -0.76 1.89 -0.42; H -1.49 1.83 -1.24; C 0.61 1.84 -0.79; H 0.82 1.72 -1.85; C 1.72 2.54 0.00; H 1.31 3.43 0.50; H 2.48 2.90 -0.70; C 2.37 1.59 1.02; H 3.19 1.04 0.53; H 2.82 2.15 1.86; Al 1.64 -1.43 -1.41; C 2.56 -0.18 -2.61; H 1.91 0.22 -3.41; H 3.40 -0.70 -3.11; H 3.00 0.69 -2.08; C 1.40 -3.25 -2.14; H 0.65 -3.86 -1.60; H 1.10 -3.23 -3.20; H 2.36 -3.80 -2.09; C -0.74 -0.65 -1.86; H -1.81 -0.70 -1.58; H -0.64 0.08 -2.68; H -0.54 -1.65 -2.26"}], "lowest_complexes_found": [{"what": "the products' complex", "enthalpy_over_the_free_reactants_at_298_K_kJ_mol": {"ωB97M-V": -201.8, "PW6B95-D3(BJ)": -201.9, "PBE0-D3(BJ)": -199.0, "r²SCAN-D4": -200.3, "range": "2.9 kJ/mol, 1% of their mean size", "signs": "agree"}, "entropy_at_298_K_J_mol_K": -204.8, "parting": ["Ir–O 3.42 Å, order 0.00", "Al–C 2.90 Å, order 0.18"], "forming": ["Ir–C 2.08 Å, order 0.89", "Al–O 1.85 Å, order 0.71; summed over that group's 2 donor atoms, 1.38"], "other_bonds_between_the_two": ["Ir–Al 2.39 Å, order 0.69", "Ir–C 2.11 Å, order 0.84"], "charge_on_the_first_reactants_atoms_e": 0.08}, {"what": "an intermediate with both the old and the new bonds", "enthalpy_over_the_free_reactants_at_298_K_kJ_mol": {"ωB97M-V": -91.6, "PW6B95-D3(BJ)": -98.1, "PBE0-D3(BJ)": -91.0, "r²SCAN-D4": -93.6, "range": "7.1 kJ/mol, 8% of their mean size", "signs": "agree"}, "entropy_at_298_K_J_mol_K": -200.7, "parting": ["Ir–O 2.07 Å, order 0.35", "Al–C 2.44 Å, order 0.33"], "forming": ["Ir–C 2.11 Å, order 0.80", "Al–O 1.85 Å, order 0.66; summed over that group's 2 donor atoms, 0.70"], "other_bonds_between_the_two": ["Ir–Al 2.58 Å, order 0.37"], "charge_on_the_first_reactants_atoms_e": 0.15}, {"what": "the reactants' complex", "enthalpy_over_the_free_reactants_at_298_K_kJ_mol": {"ωB97M-V": -65.6, "PW6B95-D3(BJ)": -62.8, "PBE0-D3(BJ)": -57.5, "r²SCAN-D4": -58.4, "range": "8.1 kJ/mol, 13% of their mean size", "signs": "agree"}, "entropy_at_298_K_J_mol_K": -180.0, "parting": ["Ir–O 2.09 Å, order 0.37; summed over that group's 2 donor atoms, 0.62", "Al–C 1.98 Å, order 0.99"], "forming": ["Ir–C 3.23 Å, order 0.11", "Al–O 2.01 Å, order 0.39"], "charge_on_the_first_reactants_atoms_e": 0.33}]}], "rates": {"°C": [100, 200, 300, 400], "log10_rate_constant_cm3_per_molecule_and_s": {"ωB97M-V": [-9.6, -10.4, -11.3, -11.9], "PW6B95-D3(BJ)": [-9.9, -11.0, -11.8, -12.3], "PBE0-D3(BJ)": [-10.1, -11.3, -12.0, -12.5], "r²SCAN-D4": [-10.1, -11.2, -12.0, -12.5], "range": [0.5, 0.9, 0.7, 0.6]}, "ωB97M-V_log10_chance_per_collision": [-0.1, -0.9, -1.8, -2.5], "ωB97M-V_limited_at_300_°C_by": "a saddle", "ωB97M-V_tunnelling_factor_at_the_highest_saddle": [1.0, 1.0, 1.0, 1.0]}, "doubts": ["Some of these results are doubtful; see the notes after them."], "notes_on_the_results": {"doubts": ["DFT didn't confirm the potential's lowest saddle for a stage of the singlet path, so the one given is from its next, which was up to 39 kJ/mol higher.", "Its highest saddle lies below the free reactants in electronic energy, where transition-state theory overstates the rate. No barrier was sought on the way into the complex before it.", "At 100 °C and 1 bar a complex's free energy in ωB97M-V is 81 kJ/mol under both the free reactants' and the products'. So once collisions have cooled it the pair can be held there, and the products may come far more slowly than this rate, which counts only free reactants."]}, "run_times": ["search over shapes, conformers and spins, with the learned potential OrbMol-v2, 2 runs (25 to 35 atoms): 85 to 185 s each on 16 vCPUs (AMD EPYC, Intel Xeon).", "ωB97X-D3(BJ) relaxations and vibrations, and single points in four functionals, in PySCF (35 atoms): 6,619 s on 16 vCPUs (AMD EPYC).", "search over shapes, conformers and spins, with the learned potential OrbMol-v2, 2 runs (13 to 23 atoms): 26 to 71 s each on 4 vCPUs (AMD EPYC).", "ωB97X-D3(BJ) relaxations and vibrations, and single points in four functionals, in PySCF (13 atoms): 320 s on 4 vCPUs (AMD EPYC).", "ωB97X-D3(BJ) relaxations and vibrations, and single points in four functionals, in PySCF, 2 runs (23 to 25 atoms): 1,598 to 2,381 s each on 8 vCPUs (AMD EPYC).", "search for a reaction's path, with the learned potential OrbMol-v2 (48 atoms): 6,623 s on 16 vCPUs (AMD EPYC).", "ωB97X-D3(BJ) saddle search and vibrations, and single points in four functionals, in PySCF, 4 runs (48 atoms): 15,507 to 40,288 s each on 32 vCPUs (AMD EPYC, Intel Xeon).", "ωB97X-D3(BJ) relaxation of a complex, its vibrations, and single points in four functionals, in PySCF, 6 runs (48 atoms): 12,857 to 21,211 s each on 32 vCPUs (AMD EPYC).", "search for a reaction's path, with the learned potential OrbMol-v2 (48 atoms): 5,798 s on 32 vCPUs (AMD EPYC)."]}